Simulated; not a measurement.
{"property": "nucleation of a metal on a surface: a small cluster, flat against heaped", "metal": "Ag", "atoms": 5, "substrate": "Pt(111)", "series": ["Ag clusters on Pt(111), by the number of atoms", "Clusters of 5 atoms on Pt(111), by the metal", "Clusters of 5 Ag atoms, by the substrate"], "slab": "The slab was cut from the bulk crystal, and its lowest 32 atoms are held. Its cell has 64 atoms.", "method": "Plane-wave PAW DFT, with a dipole correction, a 3×3 k-mesh and 0.15 eV of Gaussian smearing, from which the energies are extrapolated to none. r²SCAN+rVV10 (cutoff 570 eV) chose the structures. RPBE (420 eV) and PBEsol (420 eV) relaxed those again wherever they give a value, with no wider search. Each of these has its own lattice constant. In the DFT code each final energy had a search for lower electronic states with collinear spins, which doesn't try every magnetic order. There is no spin–orbit, zero-point or thermal term, and no vibrations were calculated. The free atom is in each method's lowest state, which needn't be the real atom's.", "search": "The learned potentials PET-MAD-S v1.6.0 and PET-OMat-S v1.0.0 (with D3) relaxed 200 random, grown and altered starts, and any that split or came within 4.3 Å of its periodic image was dropped. r²SCAN+rVV10 at 450 eV on a 2×2 k-mesh shifted off Γ began to relax 21 of their low structures, and went on with 8, of which 2 had the full settings. A potential also chose some of the relaxations' steps, but every structure here ends on DFT's own forces (at most 0.06 eV/Å, or 0.08 in the other relaxed methods).", "definitions": "A cluster is heaped if an atom sits on top of others, or stands over 1.2 Å above one and clearly further from the slab, so an upright one counts. Any other is called flat, and can be tilted, puckered or even three-dimensional. Either may be a saddle. One under which a bond of the slab has parted counts apart, as reacted. Reactions, alloying and defects weren't searched for. But for their difference, the energies are of the lower of flat and heaped, and a positive binding is a gain.", "known_errors": "This method missed our own marks against measurements. In r²SCAN+rVV10, dimers' binding on metals had a median error of 47% (0.09 eV; always guessing the measured median gives 34%), too strong in 6 of 14, with the right sign in 10 of 11 changes over 0.1 eV. Lone atoms' binding, nearly all on metals, had a median error of 26% (0.53 eV; always guessing the measured median gives 15%), too strong in 21 of 26, with the right sign in 48 of 62 changes over 0.1 eV. Whether the flat cluster of six is the lower gave the observed wetting in 50 of 59 pairs, and wrongly said 'wets' in 9 and 'does not wet' in 0, while guessing that metals alone are wetted gets 50. No nitride, silica or passivated face was among these. A search of twice the effort from another seed, on 25 random pairs of this sort, ended over 0.1 eV lower for 8 of 129 structures and as much higher for 1 (by at most 1.2 eV, or 11% of that one's binding against free atoms). It found 6 forms that the first hadn't, and missed 3. With a denser mesh (and a metal one layer thicker) or a wider sheet, the binding per atom of 12 clusters of four against free atoms moved by at most 0.09 eV (2%). Heaped less flat moved by at most 0.11 eV (10% of its mean size), but for one case whose new search missed the lowest heap, by 2.0 eV.", "doubts": ["Some of these results are doubtful; see the notes after them."], "energies_eV": {"heaped less flat, for the whole cluster (positive if flat is lower)": {"r²SCAN+rVV10": 0.73, "RPBE": 0.43, "PBEsol": 0.67}, "binding per atom, against lone adatoms": {"r²SCAN+rVV10": 0.14, "RPBE": 0.03, "PBEsol": 0.18}, "binding of the last atom, against a lone adatom": {"r²SCAN+rVV10": 0.25, "RPBE": 0.08, "PBEsol": 0.29}, "energy per atom over the bulk metal": {"r²SCAN+rVV10": -0.03, "RPBE": -0.12, "PBEsol": 0.02}, "binding per atom, against free atoms": {"r²SCAN+rVV10": 3.2, "RPBE": 2.14, "PBEsol": 3.07}, "binding against two clusters, of 3 and 2 atoms": {"r²SCAN+rVV10": 0.41, "RPBE": 0.13, "PBEsol": 0.45}}, "agreement_on_the_sign": {"heaped less flat, for the whole cluster (positive if flat is lower)": "all 3 methods agree", "binding per atom, against lone adatoms": "too close to tell, as a value is within 0.04 eV of zero"}, "structures_in_r²SCAN+rVV10": {"surface_cell_ang": [[11.1, 0.0], [5.55, 9.62]], "flat": {"shape": "planar", "raised_atoms": 0, "distances_between_neighbours_ang": [2.82, 2.82, 2.82, 2.83, 2.83, 2.84, 2.84], "each_atom's_nearest_in_the_slab_ang": ["Pt 2.78, Pt 2.78, Pt 2.83", "Pt 2.74, Pt 2.76, Pt 2.81", "Pt 2.72, Pt 2.76, Pt 2.76", "Pt 2.74, Pt 2.76, Pt 2.81", "Pt 2.72, Pt 2.76, Pt 2.76"], "heights_over_the_clean_slab's_highest_atom_but_H_ang": [2.27, 2.24, 2.22, 2.24, 2.22], "largest_move_of_a_slab_atom_but_H_ang": 0.07, "bader_charge_e": 0.91, "atoms'_Hirshfeld_moments_muB": [0.0, 0.0, 0.0, 0.0, 0.0], "moment_of_the_cell_muB": 0.0, "work_function_eV": 4.38, "binding_within_the_cluster_lifted_off_and_frozen_eV": 6.69, "binding_of_that_frozen_cluster_to_the_slab_eV": 9.33, "distance_to_its_periodic_image_ang": 5.5, "atoms_from_its_middle_ang": ["Ag 0.86 0.49 0.03", "Ag -1.98 0.49 0.00", "Ag -0.56 2.93 -0.02", "Ag -0.57 -1.96 0.00", "Ag 2.26 -1.96 -0.02"], "nearest_slab_atoms_ang": ["Pt -0.54 4.54 -2.21", "Pt 3.66 -2.74 -2.21", "Pt -3.39 -0.34 -2.20", "Pt -1.99 -2.76 -2.20", "Pt -2.00 2.12 -2.23", "Pt 0.83 -2.79 -2.23", "Pt 2.29 -0.29 -2.22", "Pt 0.89 2.13 -2.22", "Pt -0.56 -0.33 -2.28"]}, "heaped": {"shape": "three-dimensional", "raised_atoms": 1, "distances_between_neighbours_ang": [2.75, 2.75, 2.75, 2.75, 2.86, 2.86, 2.92, 2.92], "each_atom's_nearest_in_the_slab_ang": ["Pt 2.73, Pt 2.76, Pt 2.81", "Pt 2.73, Pt 2.75, Pt 2.80", "Pt 4.38", "Pt 2.73, Pt 2.76, Pt 2.81", "Pt 2.73, Pt 2.74, Pt 2.80"], "heights_over_the_clean_slab's_highest_atom_but_H_ang": [2.24, 2.21, 4.06, 2.24, 2.21], "largest_move_of_a_slab_atom_but_H_ang": 0.09, "bader_charge_e": 0.84, "atoms'_Hirshfeld_moments_muB": [0.0, 0.0, 0.0, 0.0, 0.0], "moment_of_the_cell_muB": 0.0, "work_function_eV": 4.37, "binding_within_the_cluster_lifted_off_and_frozen_eV": 6.22, "binding_of_that_frozen_cluster_to_the_slab_eV": 9.08, "distance_to_its_periodic_image_ang": 7.2, "atoms_from_its_middle_ang": ["Ag 1.98 0.51 -0.35", "Ag -0.55 1.97 -0.38", "Ag -0.01 0.01 1.47", "Ag 0.55 -1.97 -0.35", "Ag -1.98 -0.51 -0.38"], "nearest_slab_atoms_ang": ["Pt 0.72 1.21 -2.68", "Pt -0.69 -1.23 -2.68", "Pt -3.50 -1.23 -2.55", "Pt -0.69 3.65 -2.55", "Pt 3.52 1.21 -2.54", "Pt 0.71 -3.66 -2.54", "Pt -2.13 1.23 -2.57", "Pt 2.14 -1.23 -2.55"]}}, "lone_adatom": {"binding_against_the_free_atom_eV": {"r²SCAN+rVV10": 3.06, "RPBE": 2.11, "PBEsol": 2.89}, "in_r²SCAN+rVV10": {"each_atom's_nearest_in_the_slab_ang": ["Pt 2.70, Pt 2.70, Pt 2.70"], "heights_over_the_clean_slab's_highest_atom_but_H_ang": [2.13], "largest_move_of_a_slab_atom_but_H_ang": 0.06, "bader_charge_e": 0.33, "atoms'_Hirshfeld_moments_muB": [0.0], "moment_of_the_cell_muB": 0.0, "work_function_eV": 5.09}}, "free_atom's_unpaired_electrons": {"r²SCAN+rVV10": 1.0, "RPBE": 1.0, "PBEsol": 1.0}, "bulk_metal_cohesive_energy_eV": {"r²SCAN+rVV10": 3.17, "RPBE": 2.02, "PBEsol": 3.09}, "clean_slab_in_r²SCAN+rVV10": {"work_function_eV": 5.83}, "other_runs": "Those of the lone adatom, the clean slab and the other references are in this pair's record of two atoms, and each smaller cluster's in its own.", "notes_on_the_results": {"doubts": ["The program questioned the state or energy of the lone adatom in r²SCAN+rVV10 (unconfirmed_nonmagnetic_state), the flat cluster of 4 in r²SCAN+rVV10 (unconfirmed_nonmagnetic_state), the heaped cluster of 4 in r²SCAN+rVV10 (unconfirmed_nonmagnetic_state), the flat cluster in r²SCAN+rVV10 (unconfirmed_nonmagnetic_state), the heaped cluster in r²SCAN+rVV10 (unconfirmed_nonmagnetic_state) and the clean slab in r²SCAN+rVV10 (unconfirmed_nonmagnetic_state)."]}, "run_times": ["search for a cluster's structures on the learned potential PET-MAD-S v1.6.0 (69 atoms): 242 s on 8 vCPUs (AMD EPYC).", "search for a cluster's structures on the learned potential PET-OMat-S v1.0.0 (69 atoms): 181 s on 8 vCPUs (AMD EPYC).", "r²SCAN+rVV10 points of a first look at a cluster (first steps chosen on PET-MAD-S v1.6.0, corrected to them), in the DFT code, 11 runs (69 atoms): 95 to 204 s each on 8 vCPUs (AMD EPYC 9755, Intel Xeon).", "r²SCAN+rVV10 points of a first look at a cluster (first steps chosen on PET-OMat-S v1.0.0, corrected to them), in the DFT code, 10 runs (69 atoms): 90 to 218 s each on 8 vCPUs (AMD EPYC 9755, Intel Xeon).", "r²SCAN+rVV10 points that relax a cluster (first steps chosen on PET-OMat-S v1.0.0, corrected to them), in the DFT code, 3 runs (69 atoms): 55 to 98 s each on 8 vCPUs (Intel Xeon).", "r²SCAN+rVV10 points that relax a cluster, with the search for lower states (first steps chosen on PET-MAD-S v1.6.0, corrected to them), in the DFT code, 2 runs (69 atoms): 1,755 to 4,198 s each on 16 vCPUs (AMD EPYC, Intel Xeon).", "RPBE points that relax a cluster, with the search for lower states (first steps chosen on PET-MAD-S v1.6.0, corrected to them), in the DFT code, 2 runs (69 atoms): 450 to 749 s each on 16 vCPUs (Intel Xeon).", "PBEsol points that relax a cluster, with the search for lower states (first steps chosen on PET-MAD-S v1.6.0, corrected to them), in the DFT code, 2 runs (69 atoms): 332 to 483 s each on 16 vCPUs (AMD EPYC).", "r²SCAN+rVV10 single points of a cluster lifted off its slab, with the search for lower states, in the DFT code, 2 runs (5 atoms): 92 to 185 s each on 8 vCPUs (AMD EPYC, AMD EPYC 9755)."]}